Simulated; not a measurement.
{"material": "Im-3m K(110) on Cm B₄C(010)", "family": "metals on semiconductors and insulators", "design": {"substrate": "B4C", "film": "K", "fit": 1}, "method": "One abrupt interface between two stoichiometric slabs in vacuum, at 0 K, with the film strained to the substrate. Indices are on the axes of each space group's standard setting. Each crystal was relaxed beforehand in r²SCAN+rVV10 in VASP. The learned potential PET-MAD ranked its faces and endings, and with D3 chose the arrangement, and but for magnetic metals and some other magnets set the film's thinning and inner displacements and each slab's far face, which DFT holds as they are. r²SCAN+rVV10 in our DFT code (PAW, 480 eV, dipole correction) relaxed up to 6 Å on each side of the interface, and the same atoms of each slab alone, for up to three pairs of endings. The values are those of the pair with the highest work of separation less the cost of its two cuts, which is the potential's less what the bare slabs gain in DFT. Band edges are those of the unstrained bulk crystals in HSE06, plus any spin–orbit shift from r²SCAN in VASP, lined up by the atoms' potentials in each slab's middle, and followed to the interface along any field there.", "check_against_measurements": {"summary": "The barriers were compared with published measurements on 249 pairs, whatever face was measured and with a pair's two barriers related by its measured gap, and were 0.45 eV off for electrons and 0.53 for holes (root mean square), with the largest misses on wide gaps. Their differences between two substrates under one metal beat predicting none, though for electrons only narrowly without the gaps of over 5 eV, but those between two metals on one substrate didn't: they were 0.44 eV off against 0.38, though 70% of those measured at 0.2 eV or more had the right sign. The works were compared with those of 62 pairs, mostly from liquid drops on ceramics or glass and then raised by 28% (the median by which the solid metals' calculated surface energies exceed their liquids' measured surface tensions), and were 0.76 J/m² too high on average, most of all on nitrides, SiC and diamond, and their differences were worse than predicting none (1.04 against 0.54 J/m²). The dipole is unchecked. Where two metals' barriers were calculated to differ by 0.65 eV or more, the measured difference was typically a third of that, so a ranking of metals is the calculation's, and may not hold in real contacts. The 25 electron barriers that were calculated at 0.6 eV or less, with 1.5 eV or more for holes, were 0.5 eV too low on average. About a fifth of the library was added after this comparison: most of its magnets, ordered alloys and semimetals, every crystal of over 24 atoms, and those with Pr, Nd or a noble gas. Eleven electron barriers with those metals, seven of them Cr's, were then 0.77 eV off, or 0.43 without Cr on BN, which was 2.2 eV too low. Three more were stopped unfinished.", "properties": {"electron barrier": {"bar": "missed, with an error in a change of substrate of 0.63 eV, against a bar of 0.40 and 1.31 for predicting no change", "least_change_taken_as_resolved": "0.65 eV"}, "hole barrier": {"bar": "missed, with an error in a change of substrate of 0.80 eV, against a bar of 0.40 and 1.71 for predicting no change", "least_change_taken_as_resolved": "0.8 eV"}}, "failed": {"a barrier's change between two metals on one substrate": "an error of 0.44 eV, against a bar of 0.40 and 0.38 for predicting no change", "work of separation": "an error in a change of 1.04 J/m², against a bar of 0.45 and 0.54 for predicting no change"}}, "known_limit": "Against measurements of liquid metals on crystals with a gap, this method's works of separation did worse than predicting no change. They are those of ideal, clean faces, and can be many times the measured ones, above all on diamond, SiC and nitrides.", "warnings": ["B₄C is a small ordered cell, which stands for a crystal whose mixed atoms are usually disordered. Its gap and band edges may differ from a random one's by a few tenths of an eV.", "Real boron carbide's gap is much narrower than any ordered cell's.", "Nothing tests how far the two crystals would react in time, or whether this interface could be grown. Other faces, endings or oxygen contents can give very different values."], "caution": "Some of these results are doubtful; see the notes after them.", "substrate": {"formula": "B4C", "space_group": "Cm", "lattice_lengths_A": [8.747, 5.592, 5.041], "face": "(010)", "cells_in_the_ending": 1, "outer_planes_before_relaxing": "B, B₂ at 0.5 Å, B at 1.0 Å, B₄C₃ at 1.9 Å (the cut goes through a plane of B₂, and leaves it partly filled, with B)", "on_the_relaxed_bare_face": "each element's outermost atom lies at a depth of 0.0 Å for B and 1.5 Å for C", "hse06_gap_eV": 3.78, "r2scan_rvv10_gap_without_spin_orbit_coupling_eV": 3.19, "spin_orbit_coupling_included": false, "bare_ionisation_energy_eV": 6.12, "bare_electron_affinity_eV": 2.33}, "film": {"formula": "K", "space_group": "Im-3m", "lattice_lengths_A": [5.304, 5.304, 5.304], "face": "(110)", "cells_in_the_ending": 1, "outer_planes_before_relaxing": "K, K at 3.8 Å", "note": "The lattice lengths are the unstrained crystal's, and the bare levels the strained film's.", "bare_work_function_eV": 2.45}, "fit": "6 cells of K(110) on 3 of B₄C(010), with [1-1-3] along [100], in 115.9 Å² and 294 atoms; the film is strained by +2.1% and −4.9% in the plane and +1.3% along its normal", "values": {"electron_barrier_eV": 2.21, "hole_barrier_eV": 1.58, "work_of_separation_J_per_m2": 0.95, "shortest_distance_across_A": 2.81, "interface_dipole_eV": -2.09}, "standard_errors": {}, "definitions": {"electron_barrier_eV": "The substrate's conduction edge less the Fermi level.", "hole_barrier_eV": "The Fermi level less the substrate's valence edge.", "work_of_separation_J_per_m2": "The energy to part the interface into two relaxed slabs, with the film still strained.", "shortest_distance_across_A": "The shortest distance between an atom of the substrate and one of the film.", "interface_dipole_eV": "How far joining raises the film's levels against the substrate's, from where a common vacuum level puts them."}, "search": ["the learned potential PET-MAD, with D3's dispersion, relaxed 32 placings of 2 pairs of endings, and has a work of separation of 1.30 J/m² for this one", "B₄C ends, before relaxing and in one cell of its face, in B, B₂ at 0.5 Å, B at 1.0 Å, B₄C₃ at 1.9 Å (the cut goes through a plane of B₂, and leaves it partly filled, with B)"], "other_endings": ["in the same DFT with B₄C ending in B₂, B₂ at 0.5 Å, B₄C₃ at 1.4 Å, B₂ at 2.3 Å, which ranks 0.10 J/m² behind: electron barrier 2.44 eV, hole barrier 1.34 eV, dipole −2.26 eV and work of separation 1.20 J/m², with a bare ionisation energy of 6.05 eV for B₄C and K–C nearest across (its joined cell's furthest atom, of K, moved 1.82 Å; less sure, for a field in a slab, states deep in a bare slab's gap and a rearranged joined cell)"], "bonding": "shortest distance across 2.81 Å (K–B, the film's atom first); contacts within 1.17 times their covalent radii and 0.7 Å of both atoms' shortest: K–B 31.9 per nm² at 2.81–3.33 Å, K–C 2.6 per nm² at 3.01–3.03 Å", "structure": {"cell_A": [[-4.211, 7.666, 0.0], [-10.913, -7.666, 0.0], [0.0, 0.0, 43.2]], "symbols": "B B B B B B B B C C C B B B B B B B B B B B B C C C B B B B B B B B B B B B C C C B B B B B B B B B B B B C C C B B B B B B B B B B B B C C C B B B B B B B B B B B B C C C B B B B B B B B B B B B C C C B B B B B B B B B B B B C C C B B B B B B B B B B B B C C C B B B B B B B B B B B B C C C B B B B B B B B B B B B C C C B B B B B B B B B B B B C C C B B B B B B B B B B B B C C C B B B B B B B B B B B B C C C B B B B B B B B B B B B C C C B B B B B B B B B B B B C C C B B B B B B B B B B B B C C C B B B B B B B B B B B B C C C B B B B K K K K K K K K K K K K K K K K K K K K K K K K", "substrate_atoms": 270, "positions_from_the_learned_potential_A": [[-8.15, 0.16, 6.89], [-8.44, 1.67, 7.14], [-4.57, 0.52, 7.52], [-2.93, -1.32, 7.63], [-7.18, 3.9, 8.44], [-4.65, 5.21, 8.55], [-5.61, 6.66, 8.43], [-7.04, 1.21, 7.98], [-3.82, -2.38, 8.44], [-5.77, 0.47, 8.38], [-7.85, 2.49, 8.28], [-2.91, -1.13, 9.38], [-5.65, 4.03, 9.31], [-5.03, 1.01, 9.73], [-8.52, 1.95, 9.72], [-5.65, 5.74, 9.9], [-7.12, 4.85, 9.89], [-8.55, 0.2, 10.27], [-5.03, 2.73, 10.25], [-10.92, -7.65, 11.18], [-7.54, 1.42, 11.16], [-8.51, 2.93, 11.18], [-4.71, -2.36, 11.22], [-5.9, 1.49, 11.16], [-7.85, 4.37, 11.22], [-4.93, 6.28, 11.21], [-5.01, 2.73, 12.08], [-8.55, 0.19, 12.09], [-7.11, 4.85, 12.54], [-5.61, 5.76, 12.55], [-8.55, 1.92, 12.6], [-5.0, 1.02, 12.61], [-5.62, 4.02, 13.06], [-2.91, -1.1, 13.07], [-7.15, 3.83, 13.97], [-4.61, 5.25, 13.97], [-1.37, -0.89, 13.97], [-6.82, 1.49, 13.97], [-3.79, -2.33, 13.97], [-5.73, 0.56, 13.97], [-7.89, 2.44, 13.97], [-2.91, -1.1, 14.87], [-5.62, 4.02, 14.88], [-5.0, 1.02, 15.33], [-8.55, 1.92, 15.35], [-5.61, 5.76, 15.4], [-7.11, 4.85, 15.41], [-8.55, 0.19, 15.86], [-5.01, 2.73, 15.87], [-4.21, 7.66, 16.77], [-7.55, 1.42, 16.77], [-8.51, 2.94, 16.77], [-4.72, -2.35, 16.77], [-5.9, 1.51, 16.77], [-7.84, 4.39, 16.77], [-4.95, 6.27, 16.77], [-5.01, 2.73, 17.67], [-8.55, 0.19, 17.68], [-7.11, 4.85, 18.13], [-5.61, 5.76, 18.14], [-8.55, 1.92, 18.19], [-5.0, 1.02, 18.21], [-5.62, 4.02, 18.66], [-2.91, -1.1, 18.67], [-7.15, 3.85, 19.57], [-4.61, 5.25, 19.58], [-1.37, -0.91, 19.56], [-6.82, 1.48, 19.51], [-3.8, -2.34, 19.58], [-5.75, 0.54, 19.52], [-7.87, 2.45, 19.54], [-2.92, -1.11, 20.48], [-5.62, 4.03, 20.49], [-5.0, 1.02, 20.83], [-8.58, 1.91, 20.84], [-5.59, 5.78, 21.02], [-7.15, 4.84, 21.02], [-8.58, 0.19, 21.43], [-5.01, 2.7, 21.39], [-0.05, 0.05, 22.22], [-7.55, 1.38, 22.17], [-8.52, 2.79, 22.32], [-5.03, -2.65, 22.76], [-5.91, 1.44, 22.29], [-7.94, 4.31, 22.39], [-4.91, 6.34, 22.46], [-4.99, 2.47, 23.13], [-6.71, 4.51, 23.21], [-5.55, 5.57, 23.66], [-5.28, 3.96, 23.81], [-3.11, 0.16, 6.89], [-3.4, 1.67, 7.14], [-10.44, -7.15, 7.52], [-13.01, -1.32, 7.63], [-13.05, -3.77, 8.44], [-10.52, -2.45, 8.55], [-11.48, -1.01, 8.43], [-2.0, 1.21, 7.98], [-2.99, 5.29, 8.44], [-0.73, 0.47, 8.38], [-2.81, 2.49, 8.28], [-12.99, -1.13, 9.38], [-11.52, -3.64, 9.31], [-10.9, -6.65, 9.73], [-3.48, 1.95, 9.72], [-11.52, -1.93, 9.9], [-12.99, -2.82, 9.89], [-3.51, 0.2, 10.27], [-10.9, -4.94, 10.25], [-10.09, 0.01, 11.18], [-2.5, 1.42, 11.16], [-3.47, 2.93, 11.18], [-3.88, 5.31, 11.22], [-0.86, 1.49, 11.16], [-2.81, 4.37, 11.22], [-10.81, -1.38, 11.21], [-10.88, -4.93, 12.08], [-3.51, 0.19, 12.09], [-12.98, -2.82, 12.54], [-11.48, -1.91, 12.55], [-3.51, 1.92, 12.6], [-10.87, -6.65, 12.61], [-11.49, -3.64, 13.06], [-12.99, -1.1, 13.07], [-2.11, 3.83, 13.97], [-10.49, -2.41, 13.97], [-11.45, -0.89, 13.97], [-1.78, 1.49, 13.97], [-2.96, 5.34, 13.97], [-0.69, 0.56, 13.97], [-2.85, 2.44, 13.97], [-12.99, -1.1, 14.87], [-11.49, -3.64, 14.88], [-10.87, -6.65, 15.33], [-3.51, 1.92, 15.35], [-11.48, -1.91, 15.4], [-12.98, -2.82, 15.41], [-3.51, 0.19, 15.86], [-10.88, -4.93, 15.87], [-10.08, -0.0, 16.77], [-2.51, 1.42, 16.77], [-3.47, 2.94, 16.77], [-3.89, 5.32, 16.77], [-0.86, 1.51, 16.77], [-2.8, 4.39, 16.77], [-10.82, -1.4, 16.77], [-10.88, -4.93, 17.67], [-3.51, 0.19, 17.68], [-12.98, -2.82, 18.13], [-11.48, -1.91, 18.14], [-3.51, 1.92, 18.19], [-10.87, -6.65, 18.21], [-11.49, -3.64, 18.66], [-12.99, -1.1, 18.67], [-13.02, -3.82, 19.57], [-10.48, -2.41, 19.58], [-11.45, -0.91, 19.56], [-1.78, 1.48, 19.51], [-2.97, 5.33, 19.58], [-0.71, 0.54, 19.52], [-2.83, 2.45, 19.53], [-13.01, -1.11, 20.48], [-11.49, -3.63, 20.49], [-10.88, -6.64, 20.83], [-3.54, 1.9, 20.84], [-11.46, -1.88, 21.01], [-13.03, -2.82, 21.01], [-3.54, 0.19, 21.43], [-10.88, -4.97, 21.39], [-10.12, 0.05, 22.22], [-2.51, 1.38, 22.17], [-3.48, 2.79, 22.31], [-4.2, 5.02, 22.76], [-0.87, 1.45, 22.3], [-2.89, 4.3, 22.38], [-10.78, -1.33, 22.45], [-10.86, -5.2, 23.14], [-12.58, -3.17, 23.2], [-11.42, -2.11, 23.64], [-11.15, -3.71, 23.83], [-13.19, 0.16, 6.89], [-9.27, -6.0, 7.14], [-9.61, 0.52, 7.52], [-7.97, -1.32, 7.63], [-8.01, -3.77, 8.44], [-5.48, -2.45, 8.55], [-6.44, -1.01, 8.43], [-12.08, 1.21, 7.98], [-8.86, -2.38, 8.44], [-10.81, 0.47, 8.38], [-8.68, -5.17, 8.28], [-7.95, -1.13, 9.38], [-6.48, -3.64, 9.31], [-10.07, 1.01, 9.73], [-9.35, -5.71, 9.72], [-6.48, -1.93, 9.9], [-7.95, -2.82, 9.89], [-13.59, 0.2, 10.27], [-10.07, 2.73, 10.25], [-5.05, 0.01, 11.18], [-12.58, 1.42, 11.16], [-9.34, -4.74, 11.18], [-9.76, -2.36, 11.22], [-10.94, 1.49, 11.16], [-8.68, -3.3, 11.22], [-5.76, -1.38, 11.21], [-10.05, 2.73, 12.08], [-13.59, 0.19, 12.09], [-7.94, -2.82, 12.54], [-6.44, -1.91, 12.55], [-9.38, -5.74, 12.6], [-10.04, 1.02, 12.61], [-6.45, -3.64, 13.06], [-7.95, -1.1, 13.07], [-7.98, -3.83, 13.97], [-5.44, -2.41, 13.97], [-6.41, -0.89, 13.97], [-11.86, 1.49, 13.97], [-8.83, -2.33, 13.97], [-10.78, 0.56, 13.97], [-8.72, -5.23, 13.97], [-7.95, -1.1, 14.87], [-6.45, -3.64, 14.88], [-10.04, 1.02, 15.33], [-9.38, -5.74, 15.35], [-6.44, -1.91, 15.4], [-7.94, -2.82, 15.41], [-13.59, 0.19, 15.86], [-10.05, 2.73, 15.87], [-5.04, -0.0, 16.77], [-12.59, 1.42, 16.77], [-9.34, -4.73, 16.77], [-9.76, -2.35, 16.77], [-10.94, 1.51, 16.77], [-8.67, -3.28, 16.77], [-5.78, -1.4, 16.77], [-10.05, 2.73, 17.67], [-13.59, 0.19, 17.68], [-7.94, -2.82, 18.13], [-6.44, -1.91, 18.14], [-9.38, -5.74, 18.19], [-10.04, 1.02, 18.21], [-6.45, -3.64, 18.66], [-7.95, -1.1, 18.67], [-7.98, -3.82, 19.57], [-5.44, -2.41, 19.58], [-6.41, -0.91, 19.56], [-11.87, 1.48, 19.51], [-8.84, -2.34, 19.58], [-10.79, 0.54, 19.52], [-8.7, -5.22, 19.54], [-7.97, -1.11, 20.48], [-6.45, -3.63, 20.49], [-10.05, 1.02, 20.83], [-9.41, -5.76, 20.84], [-6.42, -1.88, 21.02], [-7.98, -2.82, 21.01], [-13.62, 0.19, 21.43], [-10.05, 2.7, 21.39], [-5.08, 0.05, 22.23], [-12.59, 1.39, 22.17], [-9.35, -4.88, 22.32], [-10.07, -2.65, 22.76], [-10.95, 1.44, 22.3], [-8.77, -3.36, 22.38], [-5.75, -1.33, 22.46], [-10.03, 2.47, 23.14], [-7.54, -3.16, 23.19], [-6.39, -2.1, 23.65], [-6.11, -3.7, 23.82], [-8.17, -2.28, 36.31], [-8.02, -4.83, 32.52], [-8.18, -2.15, 28.85], [-8.41, -5.0, 25.2], [-4.53, 0.27, 36.31], [-4.39, -2.28, 32.52], [-4.76, 0.57, 28.76], [-3.79, -0.7, 24.61], [-11.8, -4.84, 36.31], [-0.75, 0.28, 32.52], [-11.58, -4.96, 28.81], [-13.76, -0.6, 24.52], [-12.09, 0.27, 36.31], [-11.95, -2.28, 32.52], [-12.11, -0.15, 28.69], [-8.9, -0.67, 24.65], [-8.45, 2.83, 36.31], [-8.31, 0.28, 32.52], [-8.96, 2.88, 28.97], [-7.46, 2.43, 25.06], [-4.82, 5.39, 36.31], [-4.67, 2.83, 32.52], [-5.23, 5.3, 27.92], [-2.59, 2.57, 25.09]], "relaxed_positions_A": [[-8.15, 0.16, 6.89], [-8.44, 1.67, 7.14], [-4.57, 0.52, 7.52], [-2.93, -1.32, 7.63], [-7.18, 3.9, 8.44], [-4.65, 5.21, 8.55], [-5.61, 6.66, 8.43], [-7.04, 1.21, 7.98], [-3.82, -2.38, 8.44], [-5.77, 0.47, 8.38], [-7.85, 2.49, 8.28], [-2.91, -1.13, 9.38], [-5.65, 4.03, 9.31], [-5.03, 1.01, 9.73], [-8.52, 1.95, 9.72], [-5.65, 5.74, 9.9], [-7.12, 4.85, 9.89], [-8.55, 0.2, 10.27], [-5.03, 2.73, 10.25], [-10.92, -7.65, 11.18], [-7.54, 1.42, 11.16], [-8.51, 2.93, 11.18], [-4.71, -2.36, 11.22], [-5.9, 1.49, 11.16], [-7.85, 4.37, 11.22], [-4.93, 6.28, 11.21], [-5.01, 2.73, 12.08], [-8.55, 0.19, 12.09], [-7.11, 4.85, 12.54], [-5.61, 5.76, 12.55], [-8.55, 1.92, 12.6], [-5.0, 1.02, 12.61], [-5.62, 4.02, 13.06], [-2.91, -1.1, 13.07], [-7.15, 3.83, 13.97], [-4.61, 5.25, 13.97], [-1.37, -0.89, 13.97], [-6.82, 1.49, 13.97], [-3.79, -2.33, 13.97], [-5.73, 0.56, 13.97], [-7.89, 2.44, 13.97], [-2.91, -1.1, 14.87], [-5.62, 4.02, 14.88], [-5.0, 1.02, 15.33], [-8.55, 1.92, 15.35], [-5.61, 5.76, 15.4], [-7.11, 4.85, 15.41], [-8.55, 0.19, 15.86], [-5.01, 2.73, 15.87], [-4.21, 7.66, 16.77], [-7.55, 1.42, 16.77], [-8.51, 2.94, 16.77], [-4.72, -2.35, 16.77], [-5.9, 1.51, 16.77], [-7.84, 4.39, 16.77], [-4.95, 6.27, 16.77], [-5.01, 2.73, 17.67], [-8.55, 0.19, 17.68], [-7.11, 4.85, 18.13], [-5.61, 5.76, 18.14], [-8.55, 1.92, 18.19], [-5.0, 1.02, 18.21], [-5.62, 4.02, 18.66], [-2.91, -1.1, 18.67], [-7.15, 3.85, 19.58], [-4.61, 5.26, 19.59], [-1.37, -0.9, 19.57], [-6.85, 1.48, 19.55], [-3.79, -2.33, 19.59], [-5.76, 0.54, 19.52], [-7.88, 2.46, 19.53], [-2.91, -1.11, 20.49], [-5.62, 4.04, 20.5], [-4.99, 1.02, 20.81], [-8.55, 1.9, 20.85], [-5.59, 5.78, 21.03], [-7.15, 4.86, 21.05], [-8.58, 0.19, 21.39], [-5.0, 2.7, 21.38], [-0.04, 0.05, 22.22], [-7.59, 1.39, 22.23], [-8.53, 2.8, 22.33], [-4.95, -2.64, 22.85], [-5.93, 1.44, 22.31], [-7.9, 4.3, 22.43], [-4.85, 6.32, 22.46], [-5.03, 2.49, 23.14], [-6.7, 4.45, 23.36], [-5.55, 5.52, 23.6], [-5.28, 3.95, 23.96], [-3.11, 0.16, 6.89], [-3.4, 1.67, 7.14], [-10.44, -7.15, 7.52], [-13.01, -1.32, 7.63], [-13.05, -3.77, 8.44], [-10.52, -2.45, 8.55], [-11.48, -1.01, 8.43], [-2.0, 1.21, 7.98], [-2.99, 5.29, 8.44], [-0.73, 0.47, 8.38], [-2.81, 2.49, 8.28], [-12.99, -1.13, 9.38], [-11.52, -3.64, 9.31], [-10.9, -6.65, 9.73], [-3.48, 1.95, 9.72], [-11.52, -1.93, 9.9], [-12.99, -2.82, 9.89], [-3.51, 0.2, 10.27], [-10.9, -4.94, 10.25], [-10.09, 0.01, 11.18], [-2.5, 1.42, 11.16], [-3.47, 2.93, 11.18], [-3.88, 5.31, 11.22], [-0.86, 1.49, 11.16], [-2.81, 4.37, 11.22], [-10.81, -1.38, 11.21], [-10.88, -4.93, 12.08], [-3.51, 0.19, 12.09], [-12.98, -2.82, 12.54], [-11.48, -1.91, 12.55], [-3.51, 1.92, 12.6], [-10.87, -6.65, 12.61], [-11.49, -3.64, 13.06], [-12.99, -1.1, 13.07], [-2.11, 3.83, 13.97], [-10.49, -2.41, 13.97], [-11.45, -0.89, 13.97], [-1.78, 1.49, 13.97], [-2.96, 5.34, 13.97], [-0.69, 0.56, 13.97], [-2.85, 2.44, 13.97], [-12.99, -1.1, 14.87], [-11.49, -3.64, 14.88], [-10.87, -6.65, 15.33], [-3.51, 1.92, 15.35], [-11.48, -1.91, 15.4], [-12.98, -2.82, 15.41], [-3.51, 0.19, 15.86], [-10.88, -4.93, 15.87], [-10.08, -0.0, 16.77], [-2.51, 1.42, 16.77], [-3.47, 2.94, 16.77], [-3.89, 5.32, 16.77], [-0.86, 1.51, 16.77], [-2.8, 4.39, 16.77], [-10.82, -1.4, 16.77], [-10.88, -4.93, 17.67], [-3.51, 0.19, 17.68], [-12.98, -2.82, 18.13], [-11.48, -1.91, 18.14], [-3.51, 1.92, 18.19], [-10.87, -6.65, 18.21], [-11.49, -3.64, 18.66], [-12.99, -1.1, 18.67], [-13.02, -3.82, 19.58], [-10.48, -2.41, 19.59], [-11.46, -0.9, 19.57], [-1.81, 1.48, 19.54], [-2.96, 5.34, 19.59], [-0.72, 0.54, 19.52], [-2.84, 2.46, 19.53], [-13.0, -1.11, 20.49], [-11.49, -3.63, 20.5], [-10.86, -6.65, 20.81], [-3.51, 1.9, 20.85], [-11.46, -1.88, 21.03], [-13.02, -2.81, 21.05], [-3.54, 0.19, 21.39], [-10.87, -4.97, 21.38], [-10.12, 0.05, 22.23], [-2.54, 1.38, 22.23], [-3.49, 2.8, 22.32], [-4.12, 5.03, 22.87], [-0.89, 1.43, 22.31], [-2.85, 4.31, 22.43], [-10.72, -1.35, 22.45], [-10.9, -5.18, 23.14], [-12.56, -3.24, 23.34], [-11.4, -2.16, 23.6], [-11.14, -3.72, 23.95], [-13.19, 0.16, 6.89], [-9.27, -6.0, 7.14], [-9.61, 0.52, 7.52], [-7.97, -1.32, 7.63], [-8.01, -3.77, 8.44], [-5.48, -2.45, 8.55], [-6.44, -1.01, 8.43], [-12.08, 1.21, 7.98], [-8.86, -2.38, 8.44], [-10.81, 0.47, 8.38], [-8.68, -5.17, 8.28], [-7.95, -1.13, 9.38], [-6.48, -3.64, 9.31], [-10.07, 1.01, 9.73], [-9.35, -5.71, 9.72], [-6.48, -1.93, 9.9], [-7.95, -2.82, 9.89], [-13.59, 0.2, 10.27], [-10.07, 2.73, 10.25], [-5.05, 0.01, 11.18], [-12.58, 1.42, 11.16], [-9.34, -4.74, 11.18], [-9.76, -2.36, 11.22], [-10.94, 1.49, 11.16], [-8.68, -3.3, 11.22], [-5.76, -1.38, 11.21], [-10.05, 2.73, 12.08], [-13.59, 0.19, 12.09], [-7.94, -2.82, 12.54], [-6.44, -1.91, 12.55], [-9.38, -5.74, 12.6], [-10.04, 1.02, 12.61], [-6.45, -3.64, 13.06], [-7.95, -1.1, 13.07], [-7.98, -3.83, 13.97], [-5.44, -2.41, 13.97], [-6.41, -0.89, 13.97], [-11.86, 1.49, 13.97], [-8.83, -2.33, 13.97], [-10.78, 0.56, 13.97], [-8.72, -5.23, 13.97], [-7.95, -1.1, 14.87], [-6.45, -3.64, 14.88], [-10.04, 1.02, 15.33], [-9.38, -5.74, 15.35], [-6.44, -1.91, 15.4], [-7.94, -2.82, 15.41], [-13.59, 0.19, 15.86], [-10.05, 2.73, 15.87], [-5.04, -0.0, 16.77], [-12.59, 1.42, 16.77], [-9.34, -4.73, 16.77], [-9.76, -2.35, 16.77], [-10.94, 1.51, 16.77], [-8.67, -3.28, 16.77], [-5.78, -1.4, 16.77], [-10.05, 2.73, 17.67], [-13.59, 0.19, 17.68], [-7.94, -2.82, 18.13], [-6.44, -1.91, 18.14], [-9.38, -5.74, 18.19], [-10.04, 1.02, 18.21], [-6.45, -3.64, 18.66], [-7.95, -1.1, 18.67], [-7.98, -3.82, 19.58], [-5.44, -2.41, 19.59], [-6.41, -0.9, 19.57], [-11.89, 1.48, 19.55], [-8.84, -2.33, 19.58], [-10.81, 0.54, 19.52], [-8.71, -5.2, 19.53], [-7.96, -1.11, 20.49], [-6.45, -3.63, 20.5], [-10.03, 1.02, 20.81], [-9.38, -5.77, 20.85], [-6.42, -1.88, 21.03], [-7.98, -2.81, 21.04], [-13.62, 0.19, 21.39], [-10.04, 2.69, 21.38], [-5.08, 0.05, 22.23], [-12.63, 1.38, 22.23], [-9.36, -4.87, 22.32], [-9.98, -2.65, 22.86], [-10.98, 1.43, 22.31], [-8.72, -3.37, 22.42], [-5.69, -1.34, 22.46], [-10.09, 2.49, 23.14], [-7.5, -3.25, 23.32], [-6.36, -2.16, 23.61], [-6.08, -3.72, 23.95], [-8.24, -2.32, 36.43], [-8.09, -4.87, 32.64], [-8.21, -2.15, 28.92], [-8.51, -5.06, 25.24], [-4.6, 0.24, 36.43], [-4.46, -2.32, 32.64], [-4.74, 0.44, 28.97], [-3.71, -0.71, 24.64], [-11.87, -4.87, 36.43], [-0.82, 0.24, 32.64], [-11.68, -4.96, 28.95], [-13.72, -0.66, 24.59], [-12.16, 0.24, 36.43], [-12.02, -2.32, 32.64], [-12.26, -0.06, 28.99], [-8.73, -0.71, 24.62], [-8.52, 2.79, 36.43], [-8.38, 0.24, 32.64], [-8.92, 2.77, 29.1], [-7.6, 2.47, 25.17], [-4.88, 5.35, 36.43], [-4.74, 2.79, 32.64], [-5.18, 5.28, 28.13], [-2.62, 2.54, 25.18]], "largest_force_eV_per_A": 0.03}, "notes_on_the_results": {"warnings": ["Alone, the slab of B₄C has states deep in its gap, as a face that isn't fully reconstructed does. Its bare levels, the dipole and the work may therefore be far from a real surface's, and so may the line-up where the crystals hardly bond.", "The joined cell has rearranged, moving an atom of K in K by 3.7 Å, and another search could end elsewhere."]}, "run_times": ["structure search with the learned potential PET-MAD and D3 (294 atoms): 933 s on 16 vCPUs (AMD EPYC).", "r²SCAN+rVV10 potentials and edges of a bulk crystal in our DFT code (15 atoms): 5 s on 16 vCPUs (AMD EPYC).", "HSE06 band edges of a bulk crystal in our DFT code (15 atoms): 6 s on 16 vCPUs (AMD EPYC).", "r²SCAN+rVV10 relaxation of a slab in our DFT code, 7 runs (24 to 294 atoms): 28 to 7,264 s each on 16 vCPUs (AMD EPYC, Intel Xeon).", "r²SCAN+rVV10 single point of a slab in our DFT code, 2 runs (294 atoms): 1,071 to 1,200 s each on 60 vCPUs (Intel Xeon).", "r²SCAN+rVV10 relaxation of a slab in our DFT code, 2 runs (270 atoms): 319 to 699 s each on 16 vCPUs (AMD EPYC, Intel Xeon).", "r²SCAN+rVV10 single point of a slab in our DFT code, 2 runs (270 atoms): 238 to 241 s each on 16 vCPUs (Intel Xeon).", "r²SCAN+rVV10 single point of a slab in our DFT code (24 atoms): 130 s on 16 vCPUs (Intel Xeon).", "a step, with no result as it stopped with an error, 4 runs: 471 to 1,316 s each on 16 vCPUs (AMD EPYC, Intel Xeon)."]}